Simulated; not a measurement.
{"formula": "SrCuO2I", "space_group": "Cmcm", "property": "band gap", "method": {"name": "HSE06, without phonons or spin–orbit coupling, but for the values that name the coupling", "program": "dft", "known_error": "In our tests on 80 compounds of Cu or Ag, HSE06 missed the measured gap by 0.35 eV on average, and was usually too narrow."}, "notes": ["HSE06's band edges were sought on its k-mesh, at points where the ground state's bands lie at or near their edges, and where its own levels pointed to a narrower gap. So a place that symmetry doesn't fix is usually taken from those bands, and is only rough.", "The change that spin–orbit coupling makes to the gap is from HSE06 made self-consistent with it.", "Coordinates of k are in the reciprocal axes of the conventional cell.", "The remaining notes are on the crystal's structure and ground state.", "The ground state's two gaps alone don't show whether spin–orbit coupling has inverted the bands."], "structure": {"cell": {"a": 5.699, "b": 13.849, "c": 5.382}, "sites": [["Sr", "4c", 0, 0.1082, 0.25], ["Cu", "4c", 0, 0.4935, 0.25], ["O", "8e", 0.2831, 0, 0], ["I", "4c", 0, 0.747, 0.25]], "relaxed_in": "r²SCAN", "starting_structure": "a guess, made by putting other elements into another crystal's structure, and relaxing or resizing it with learned potentials"}, "values": {"band_gap_eV": 0.96, "gap_type": "direct", "valence_top_at": "near k = (0.47, 0.05, 0.46)", "conduction_bottom_at": "near k = (0.47, 0.05, 0.46)", "least_direct_gap_eV": 0.96, "band_gap_with_spin_orbit_eV": 0.86, "gap_type_with_spin_orbit": "indirect", "least_direct_gap_with_spin_orbit_eV": 0.91}, "ground_state": {"method": "r²SCAN", "program": "dft", "energy_above_hull_meV_per_atom": 1, "band_gap_eV": 0.12, "band_gap_with_spin_orbit_eV": 0.08, "magnetic_order": "none"}, "notes_on_the_results": {"notes": ["The valence bands are as high at the zone-boundary point k = (0.5, 0.5, 0.5), to within 0.01 eV."]}, "run_times": {"this_property": ["HSE06 single point with band energies, 6 runs (10 atoms): from 17 s (48 k-points, bands at 5 k-points) to 54 s (90 k-points, bands at 15 k-points) on 16 vCPUs, summing to 3.7 min.", "HSE06 single point, 2 runs (10 atoms): 9 s (48 k-points) and 12 s (90 k-points) on 16 vCPUs (AMD EPYC).", "HSE06+SOC single point with band energies, 3 runs (10 atoms, 48 k-points): from 89 s (bands at 3 k-points) to 4.7 min (bands at 14 k-points) on 16 vCPUs, summing to 8.0 min.", "Together these used 3.2 vCPU-hours."]}}